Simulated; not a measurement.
{"formula": "Ag2SiTe3", "space_group": "Cc", "property": "Seebeck coefficient against doping and temperature", "of": {"carriers": "holes"}, "method": {"name": "Boltzmann equation at a constant relaxation time, on HSE06's bands with spin–orbit coupling, as our own script fitted them to its levels and r²SCAN's", "program": "The DFT code and BoltzTraP2 26.3.1", "known_error": "In our tests on 16 doped crystals with gaps under 1 eV in r²SCAN, it missed 66 measured coefficients by 20 μV/K in the median, and nine in ten by under 70."}, "notes": ["BoltzTraP2 interpolated the bands from 317 k-points that symmetry leaves distinct, and misses further points near the edges by about 1 meV.", "Each mass is that of one parabolic band with as many holes and the same conductivity or Seebeck coefficient. Those are of the holes alone, and count the undoped crystal's own among them.", "The values without an axis are for grains of all orientations side by side. In so low a symmetry the axes are the conductivity's principal ones, which are found anew at each doping and temperature.", "While one sign of carrier conducts, the coefficient depends on how the relaxation time changes with energy, and not on its length. The second set of values has scattering in proportion to the density of states, which in doped crystals missed measurements by more, nearly always falling short, and sometimes had the wrong sign.", "Doping only moves the Fermi level in the static crystal's bands, which is crude at 10²¹ per cm³. Phonon drag and polarons are left out, and whether the crystal can be so doped or so heated isn't calculated.", "The remaining notes are on the crystal's structure and ground state.", "r²SCAN+rVV10 puts Cu's and Ag's filled d levels too high, so such a compound's gap is typically 0.6 to 1.1 eV too narrow, and can close.", "With spin–orbit coupling a gap in r²SCAN+rVV10 is usually too narrow, so it needn't be nearer the real one than the gap without."], "caution": "Some of these results are doubtful; see the notes after them.", "structure": {"cell": {"a": 7.431, "b": 13.48, "c": 7.399, "beta": 105.87}, "sites": [["Ag", "4a", 0, 0.0958, 0], ["Ag", "4a", 0.0325, 0.2654, 0.5385], ["Si", "4a", 0.0421, 0.42, 0.0421], ["Te", "4a", 0.3884, 0.4161, 0.1143], ["Te", "4a", 0.3988, 0.0695, 0.1777], ["Te", "4a", 0.4135, 0.2321, 0.6507]], "relaxed_in": "r²SCAN+rVV10", "starting_structure": "a guess, made by putting other elements into another crystal's structure, and relaxing or resizing it with learned potentials"}, "values": {"net_doping_per_cm3": [1e+18, 1e+19, 1e+20, 1e+21], "seebeck_coefficient_microvolt_per_K": {"300 K": [407, 228, 105, 45], "600 K": [556, 362, 194, 78], "900 K": [603, 442, 256, 104]}, "seebeck_coefficient_with_scattering_by_density_of_states_microvolt_per_K": {"300 K": [298, 125, 31, -10], "600 K": [432, 240, 84, 5], "900 K": [303, 317, 141, 25]}, "seebeck_coefficient_by_axis_microvolt_per_K": {"best conducting": {"300 K": [399, 218, 96, 45], "600 K": [543, 350, 184, 75], "900 K": [599, 431, 247, 99]}, "second": {"300 K": [432, 252, 115, 32], "600 K": [570, 375, 198, 98], "900 K": [604, 442, 252, 126]}, "third": {"300 K": [412, 239, 125, 58], "600 K": [584, 390, 222, 64], "900 K": [615, 473, 286, 91]}}, "conductivity_over_relaxation_time_1e18_per_ohm_m_s": {"300 K": [0.068, 0.63, 4.8, 29], "600 K": [0.048, 0.47, 4.1, 26], "900 K": [0.037, 0.36, 3.3, 23]}, "conductivity_over_relaxation_time_by_axis_1e18_per_ohm_m_s": {"best conducting": {"300 K": [0.14, 1.3, 8.7, 48], "600 K": [0.088, 0.86, 7.2, 43], "900 K": [0.065, 0.62, 5.7, 37]}, "second": {"300 K": [0.037, 0.36, 3.3, 20], "600 K": [0.031, 0.31, 2.9, 18], "900 K": [0.025, 0.24, 2.3, 16]}, "third": {"300 K": [0.029, 0.26, 2.3, 20], "600 K": [0.023, 0.23, 2.2, 17], "900 K": [0.021, 0.2, 2.0, 15]}}, "undoped_seebeck_coefficient_microvolt_per_K": {"600 K": -385, "900 K": -197}, "undoped_seebeck_coefficient_with_scattering_by_density_of_states_microvolt_per_K": {"600 K": -752, "900 K": -496}, "undoped_seebeck_coefficient_by_axis_microvolt_per_K": {"best conducting": {"600 K": -266, "900 K": -145}, "second": {"600 K": -575, "900 K": -317}, "third": {"600 K": -431, "900 K": -180}}, "undoped_conductivity_over_relaxation_time_1e18_per_ohm_m_s": {"600 K": 0.0003, "900 K": 0.012}, "undoped_conductivity_over_relaxation_time_by_axis_1e18_per_ohm_m_s": {"best conducting": {"600 K": 0.00044, "900 K": 0.018}, "second": {"600 K": 0.00022, "900 K": 0.009}, "third": {"600 K": 0.00022, "900 K": 0.0081}}, "undoped_carriers_of_each_sign_per_cm3": {"600 K": 1600000000000000.0, "900 K": 1.1e+17}, "fermi_level_below_the_valence_band_top_eV": {"300 K": [-0.05, 0.02, 0.12, 0.3], "600 K": [-0.19, -0.06, 0.07, 0.28], "900 K": [-0.36, -0.18, 0.01, 0.26]}, "conductivity_mass_in_electron_masses": {"300 K": [0.41, 0.45, 0.59, 0.96], "600 K": [0.59, 0.61, 0.69, 1.1], "900 K": [0.79, 0.79, 0.85, 1.2]}, "seebeck_mass_in_electron_masses": {"300 K": [0.51, 0.56, 0.82, 1.5], "600 K": [0.81, 0.83, 0.99, 1.4], "900 K": [1.0, 1.0, 1.1, 1.3]}, "highest_power_factor_over_relaxation_time_1e10_W_per_m_K2_s": {"300 K": 6.9, "600 K": 19, "900 K": 29}, "doping_at_that_power_factor_per_cm3": {"300 K": 6e+20, "600 K": 4e+20, "900 K": 4e+20}, "seebeck_coefficient_at_that_power_factor_microvolt_per_K": {"300 K": 59, "600 K": 118, "900 K": 154}, "with_a_coefficient_of_at_least_100_microvolt_per_K": {"highest_power_factor_over_relaxation_time_1e10_W_per_m_K2_s": {"300 K": 5.3}, "doping_at_that_power_factor_per_cm3": {"300 K": 1e+20}, "seebeck_coefficient_at_that_power_factor_microvolt_per_K": {"300 K": 101}}, "gap_of_these_bands_eV": 0.94}, "ground_state": {"method": "r²SCAN+rVV10", "program": "dft", "energy_above_hull_meV_per_atom": 21, "magnetic_order": "none"}, "notes_on_the_results": {"notes": ["The bands are r²SCAN's, corrected by a fit to HSE06's own levels at 36 k-points. Near the edges the fit misses a point that is left out of it by about 4 meV, on average.", "The bands have a gap of 0.94 eV, against a gap of 0.58 eV in r²SCAN with spin–orbit coupling. HSE06 was made self-consistent on a thin k-mesh, which can widen a narrow gap by about 0.05 eV.", "Within 0.3 eV of their top, the valence bands have maxima at Γ (one valley), at Γ (one valley, 0.15 eV lower), at a point near k = (0.38, 0.98, −0.38) (2 valleys, in one spin–orbit branch, 0.25 eV lower) and at the zone-boundary point k = (0, 1, 0) (one valley, in one spin–orbit branch, 0.29 eV lower). Here k is in the reciprocal axes of the conventional cell. Valleys with a barrier of under 15 meV between them count as one. Where the coupling parts the spins, a valley that is named for a point may lie beside it.", "The undoped crystal's own electrons and holes change the coefficient by 10 μV/K or more up to 10¹⁸ per cm³ at 900 K, and the second set's often at heavier doping and lower temperature too. Those values hang on the gap, and on giving electrons and holes the same relaxation time.", "The undoped values hang on the gap, and the coefficient above all on the assumption that electrons and holes have the same relaxation time. At 600 K they hold only for a perfect crystal, since a real one's defects can outnumber so few carriers. At 300 K the gap is too wide for the sums to give them.", "The highest power factor is sought among the dopings of 10¹⁷ to 10²¹ per cm³ that give the coefficient the carriers' own sign, and leave the Fermi level within 0.5 eV of the gap. At 300 K its coefficient is under 100 μV/K in size, so the carriers' own conduction of heat would leave a poor thermoelectric.", "The remaining notes are on the crystal's structure and ground state.", "Another structure of this formula, one built by analogy with a form of Ag₂SiS₃, in space group P2_1/c, lies 6 meV per atom below the crystal."]}, "run_times": {"this_property": ["r²SCAN single point, 2 runs (12 atoms): 11 s (3×3×3 k-mesh) and 32 s (5×5×5 k-mesh) on 4 vCPUs (AMD EPYC).", "r²SCAN single point with band energies (12 atoms, 80 k-points, bands at 104 k-points): 28 s on 16 vCPUs (AMD EPYC).", "r²SCAN single point with band energies (12 atoms, 80 k-points, bands at 5 k-points): 22 s on 4 vCPUs (AMD EPYC).", "r²SCAN+SOC single point with band energies, 9 runs (12 atoms, 60 k-points): from 31 s (bands at 6 k-points) to 74 s (bands at 69 k-points) on 16 vCPUs (AMD EPYC), summing to 8.0 min.", "Gaussian-process model of a hybrid's correction to the bands, 3 runs: 2 to 3 s each on 4 vCPUs (Intel Xeon), summing to 7 s.", "HSE06+SOC single point with band energies, 3 runs (12 atoms, 12 k-points, light settings): from 97 s (bands at 9 k-points) to 2.4 min (bands at 12 k-points) on 32 vCPUs (AMD EPYC), summing to 5.8 min.", "BoltzTraP2, band interpolation and Boltzmann transport (12 atoms, 12 bands, 317 irreducible k-points): 17 s on 4 vCPUs (Intel Xeon).", "BoltzTraP2, band interpolation and search for valleys (12 atoms, 12 bands, 317 irreducible k-points): 12 s on 4 vCPUs (Intel Xeon).", "Together these used 5.4 vCPU-hours."]}}